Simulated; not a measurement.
{"material": "One layer of PtSe₂ on one polar layer of α-In₂Se₃-type Ga₂S₃, in both of its polarities", "series": ["One layer of a semiconductor on one of α-In₂Se₃-type Ga₂S₃: the semiconductor, and with it the polar layer's strain changes", "One layer of PtSe₂ on one polar layer: the polar layer, and with it that layer's strain changes"], "method": "Plane-wave PAW DFT in VASP, with static nuclei and a dipole correction, for a free-standing stack. It's relaxed in r²SCAN+rVV10 at 480 eV and 12×12 k-points, and again in each of rev-vdW-DF2 and optB86b-vdW, on that method's own lattice. The cell has 1×1 of the semiconductor, on its own lattice, over 1×1 of the polar layer, which is strained to fit it. Their lattices are 0° apart. HSE06-D3(BJ) gives single points on the r²SCAN+rVV10 structures, at 350 eV and 9×9 k-points. Levels are generalised Kohn–Sham ones, on the mesh and the lines of symmetry, or for HSE06 on its mesh and at the main method's edges and valleys. Spin–orbit coupling is left out unless it's named, and starts with spin were tried in r²SCAN+rVV10. Each layer's type of structure is assumed, and it may never have been made in that form. In each polarity, every registry in which the layers share a threefold axis was roughly relaxed in rev-vdW-DF2, with the semiconductor as it is and turned by 60°, and all methods take the lowest. No lower symmetry was tried. Where the gap is small in rev-vdW-DF2 with spin–orbit coupling, the levels, the step and any moved electrons are from a single point with a smearing of 0.01 eV, in place of 0.05. The FFT grids are set by hand, so that compared runs share them, and VASP warns wherever one is under its accurate size.", "definitions": "The binding energy is against the layers alone on the same lattice, per area of one interface, and a spacing is between the facing planes of atoms. The potential's step is the electrostatic potential in the vacuum above less that below, and so is positive where the dipole points up. An electron's vacuum level is that much higher below than above. The polarisation is the dipole per area, which is ε₀ times the step. The moved electrons are those that cross the middle of a gap as the layers are put together. A layer's edge is its highest filled or lowest empty state that lies mostly on its atoms, and is null if under 70% of that state does, if it may be a nearly free state, if the filled and empty bands cross, or if none was among the calculated bands.", "known_errors": ["These junctions weren't checked against measurements. The polar layer's strain moves its band edges, and a real junction would have a moiré in its place.", "These methods' gaps, HSE06's included, are usually under a free layer's quasiparticle gap, so they can close the gap, and move charge across it, where a real junction wouldn't."], "layers_from_the_bottom": [{"layer": "α-In₂Se₃-type Ga₂S₃", "structure": "of α-In₂Se₃'s type", "r²SCAN+rVV10": {"own_lattice_constant_A": 3.593, "strain_percent": 2.63, "size_of_its_own_step_V": 1.513}}, {"layer": "PtSe₂", "structure": "octahedral (T)", "r²SCAN+rVV10": {"own_lattice_constant_A": 3.687, "strain_percent": 0.0, "size_of_its_own_step_V": 0.0}}], "polarities": {"its dipole towards the semiconductor, which lies on its fourfold side": {"binding_energy_meV_per_A2": {"r²SCAN+rVV10": 16.64}, "spacing_A": {"r²SCAN+rVV10": 3.09, "rev-vdW-DF2": 2.95, "optB86b-vdW": 2.96}, "potential's_step_V": {"r²SCAN+rVV10": 1.342, "rev-vdW-DF2": 1.154, "optB86b-vdW": 1.174, "HSE06-D3(BJ)": 1.437}, "electrons_moved_up_to_the_semiconductor_1e12_per_cm2": {"r²SCAN+rVV10": [4.34]}, "gap_eV": {"r²SCAN+rVV10": 1.59, "rev-vdW-DF2": 1.298, "rev-vdW-DF2 with spin–orbit coupling": 1.16, "optB86b-vdW": 1.317, "HSE06": 1.966}, "valence_and_conduction_edges_against_the_vacuum_above_eV": {"r²SCAN+rVV10": [-5.95, -4.36], "rev-vdW-DF2": [-5.819, -4.521], "rev-vdW-DF2 with spin–orbit coupling": [-5.679, -4.519], "optB86b-vdW": [-5.777, -4.46], "HSE06": [-6.107, -4.141]}, "their_places": {"r²SCAN+rVV10": ["0.21 of the way from Γ to K, with 18% and 82% on the layers from the bottom", "0.44 of the way from Γ to M, with 3% and 97% on the layers from the bottom"], "rev-vdW-DF2 with spin–orbit coupling": ["0.25 of the way from Γ to K, with 13% and 87% on the layers from the bottom", "0.44 of the way from Γ to M, with 5% and 95% on the layers from the bottom"], "HSE06": ["Γ, with 0% and 100% on the layers from the bottom", "0.44 of the way from Γ to M, with 3% and 97% on the layers from the bottom"]}, "alignment": {"r²SCAN+rVV10": "straddling, with the valence edge on the semiconductor and the conduction edge on the semiconductor", "rev-vdW-DF2": "straddling, with the valence edge on the semiconductor and the conduction edge on the semiconductor", "rev-vdW-DF2 with spin–orbit coupling": "straddling, with the valence edge on the semiconductor and the conduction edge on the semiconductor", "optB86b-vdW": "straddling, with the valence edge on the semiconductor and the conduction edge on the semiconductor", "HSE06": "straddling, with the valence edge on the semiconductor and the conduction edge on the semiconductor"}, "semiconductor's_valence_and_conduction_edges_over_the_polar_layer's_eV": {"r²SCAN+rVV10": [0.012, -0.456], "rev-vdW-DF2": [null, -0.127], "rev-vdW-DF2 with spin–orbit coupling": [0.261, -0.13], "optB86b-vdW": [null, -0.143], "HSE06": [0.105, -0.511]}, "semiconductor's_edges_against_the_vacuum_below_the_polar_layer_eV": {"r²SCAN+rVV10": [-7.292, -5.702], "rev-vdW-DF2": [-6.973, -5.676], "rev-vdW-DF2 with spin–orbit coupling": [-6.839, -5.679], "optB86b-vdW": [-6.95, -5.633], "HSE06": [-7.543, -5.577]}}, "its dipole away from the semiconductor, which lies on its sixfold side": {"binding_energy_meV_per_A2": {"r²SCAN+rVV10": 17.85}, "spacing_A": {"r²SCAN+rVV10": 3.01, "rev-vdW-DF2": 2.78, "optB86b-vdW": 2.8}, "potential's_step_V": {"r²SCAN+rVV10": -1.533, "rev-vdW-DF2": -1.245, "optB86b-vdW": -1.261, "HSE06-D3(BJ)": -1.633}, "electrons_moved_up_to_the_semiconductor_1e12_per_cm2": {"r²SCAN+rVV10": [0.66]}, "gap_eV": {"r²SCAN+rVV10": 0.687, "HSE06": 0.957}, "valence_and_conduction_edges_against_the_vacuum_above_eV": {"r²SCAN+rVV10": [-5.958, -5.271], "HSE06": [-6.11, -5.153]}, "their_places": {"r²SCAN+rVV10": ["0.34 of the way from Γ to K, with 10% and 90% on the layers from the bottom", "Γ, with 96% and 4% on the layers from the bottom"], "rev-vdW-DF2 with spin–orbit coupling": ["0.31 of the way from Γ to K, with 16% and 84% on the layers from the bottom", "Γ, with 89% and 11% on the layers from the bottom"], "HSE06": ["Γ, with 0% and 100% on the layers from the bottom", "Γ, with 97% and 3% on the layers from the bottom"]}, "alignment": {"r²SCAN+rVV10": "staggered, with the valence edge on the semiconductor and the conduction edge on the polar layer", "rev-vdW-DF2": "staggered, with the valence edge on the semiconductor and the conduction edge on the polar layer", "rev-vdW-DF2 with spin–orbit coupling": "staggered, with the valence edge on the semiconductor and the conduction edge on the polar layer", "optB86b-vdW": "staggered, with the valence edge on the semiconductor and the conduction edge on the polar layer", "HSE06": "staggered, with the valence edge on the semiconductor and the conduction edge on the polar layer"}, "semiconductor's_valence_and_conduction_edges_over_the_polar_layer's_eV": {"r²SCAN+rVV10": [1.405, 0.974], "rev-vdW-DF2": [1.318, null], "rev-vdW-DF2 with spin–orbit coupling": [1.437, null], "optB86b-vdW": [1.331, null], "HSE06": [1.622, 1.078]}, "semiconductor's_edges_against_the_vacuum_below_the_polar_layer_eV": {"r²SCAN+rVV10": [-4.424, -2.764], "rev-vdW-DF2": [-4.524, null], "rev-vdW-DF2 with spin–orbit coupling": [-4.408, null], "optB86b-vdW": [-4.471, null], "HSE06": [-4.478, -2.443]}}}, "changes_as_the_dipole_turns_towards_the_semiconductor": {"energy_meV_per_A2": {"r²SCAN+rVV10": 1.21, "rev-vdW-DF2": 2.43, "optB86b-vdW": 2.21, "HSE06-D3(BJ)": 1.79}, "methods_agree_on_the_lower_polarity": "yes", "potential's_step_V": {"r²SCAN+rVV10": 2.875, "rev-vdW-DF2": 2.399, "optB86b-vdW": 2.435, "HSE06-D3(BJ)": 3.07}, "mean_electrostatic_potential_at_the_semiconductor's_atoms_over_the_polar_layer's_V": {"r²SCAN+rVV10": 1.373, "rev-vdW-DF2": 1.084, "rev-vdW-DF2 with spin–orbit coupling": 1.07, "optB86b-vdW": 1.105, "HSE06": 1.494}, "semiconductor's_valence_edge_over_the_polar_layer's_eV": {"r²SCAN+rVV10": -1.393, "rev-vdW-DF2 with spin–orbit coupling": -1.175, "HSE06": -1.516, "methods_agree_on_the_sign": "yes"}, "semiconductor's_conduction_edge_over_the_polar_layer's_eV": {"r²SCAN+rVV10": -1.43, "HSE06": -1.588, "methods_agree_on_the_sign": "yes"}}, "r²SCAN+rVV10_structure_with_the_dipole_towards_the_semiconductor": {"cell_A": [[3.1932, -1.8436, 0.0], [3.1932, 1.8436, 0.0], [0.0, 0.0, 26.0]], "fractional_positions": {"S": "0.3333 0.3333 0.2783; 0.6667 0.6667 0.3792; 0.3333 0.3333 0.5019", "Ga": "0.0000 0.0000 0.3205; 0.6667 0.6667 0.4636", "Se": "0.0000 0.0000 0.6209; 0.3333 0.3333 0.7229", "Pt": "0.6667 0.6667 0.6717"}}, "run_times": ["r²SCAN+rVV10 relaxation in VASP, 7 runs (3 to 8 atoms): 47 to 757 s each on 8 vCPUs (AMD EPYC, Intel Xeon).", "rev-vdW-DF2 relaxation in VASP, 17 runs (3 to 8 atoms): 85 to 361 s each on 8 vCPUs (AMD EPYC, Intel Xeon).", "r²SCAN+rVV10 single point and bands in VASP, 2 runs (8 atoms): 207 to 228 s each on 16 vCPUs (AMD EPYC, Intel Xeon).", "r²SCAN+rVV10 single points in VASP (3 atoms): 270 s on 8 vCPUs (AMD EPYC).", "rev-vdW-DF2 single point and bands in VASP, 2 runs (8 atoms): 109 to 400 s each on 16 vCPUs (AMD EPYC).", "rev-vdW-DF2 single point and bands with spin–orbit coupling in VASP, 3 runs (8 atoms): 480 to 1,120 s each on 32 vCPUs (AMD EPYC).", "rev-vdW-DF2 single points in VASP (3 atoms): 100 s on 8 vCPUs (Intel Xeon).", "optB86b-vdW relaxation in VASP, 5 runs (3 to 8 atoms): 74 to 293 s each on 8 vCPUs (AMD EPYC, Intel Xeon).", "optB86b-vdW single point and bands in VASP, 2 runs (8 atoms): 168 to 221 s each on 16 vCPUs (AMD EPYC, Intel Xeon).", "optB86b-vdW single points in VASP (3 atoms): 121 s on 8 vCPUs (AMD EPYC).", "r²SCAN+rVV10 single points with spin in VASP, 2 runs (8 atoms): 327 to 545 s each on 8 vCPUs (AMD EPYC).", "r²SCAN+rVV10 single points of the layers, together and alone, in VASP, 2 runs (8 atoms): 309 to 492 s each on 8 vCPUs (AMD EPYC, Intel Xeon).", "HSE06-D3(BJ) single point in VASP, 2 runs (8 atoms): 1,163 to 1,200 s each on 32 vCPUs (AMD EPYC)."]}